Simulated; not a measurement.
{"formula": "Sc2Ru3Ir", "space_group": "P6_3/mmc", "property": "orbital make-up of the electronic states", "method": {"name": "r²SCAN, with Löwdin's projections of the states", "program": "our DFT code", "known_error": "In our tests on 61 crystals, our DFT code and VASP agreed within 0.05 eV on a centre and 1 point on a share nine times in ten, but another choice of orbitals often changes a share by 10 to 60% of itself, and typically moves a centre by 0.1 eV, or by 0.3 for an early metal's d and 0.7 for a metal's p."}, "notes": ["Our DFT code projects the states on free atoms' orbitals, made orthogonal by Löwdin's method, and our own script averages over energy, so counts and shares are approximate.", "A shell's centre is the mean energy of the middle 80% of its filled states, over all its element's atoms, and its marks are the means around their 10% and 90% points. Its count includes its share of the bonds, so a formally empty shell has one too.", "Energies are from the Fermi level, and states are counted down to −12 eV, or −17 for Sc 3d. A shell may have gaps between its marks, so its centre is a mean and needn't be a level. Weight in a distant band can pull a mark far out, and the centre too.", "Densities of states are of both spins, and are converged to about 5%, except beside narrow peaks and in dips. Those at the Fermi level are averaged over about 0.1 eV, so beside a steep edge they take in its tail.", "The rest of the states lies in shells that aren't named, such as most elements' outer s, or in no orbital, as between the atoms. Most metals' empty p shells aren't projected on, so their neighbours' counts and shares take in part of that weight.", "The d shell of Sc is wide enough to take in part of the neighbours' states, so its weight in the filled states and at the Fermi level can be too high.", "These states are calculated without spin–orbit coupling, which would split Ir 5d."], "structure": {"cell": {"a": 5.077, "c": 8.711}, "sites": [["Sc", "4f", "1/3", "2/3", 0.0709], ["Ru", "6h", 0.828, 0.656, 0.25], ["Ir", "2a", 0, 0, 0]], "relaxed_in": "r²SCAN", "starting_structure": "a guess, made by putting other elements into a known structure and scaling its cell"}, "values": {"filled_shells": {"Sc 3d": {"electrons_per_atom": 1.8, "centre_eV": -2.26, "lower_mark_eV": -4.6, "upper_mark_eV": -0.4}, "Ru 4d": {"electrons_per_atom": 7.3, "centre_eV": -2.96, "lower_mark_eV": -5.1, "upper_mark_eV": -0.6}, "Ir 5d": {"electrons_per_atom": 7.9, "centre_eV": -3.28, "lower_mark_eV": -5.0, "upper_mark_eV": -1.0}}, "states_at_the_fermi_level_per_eV_per_atom": 0.82, "mean_states_per_eV_per_atom_in_ranges_from_the_fermi_level": {"−1.5 to 0 eV": 0.91, "−0.3 to 0 eV": 1.04, "0 to 0.3 eV": 0.8, "0 to 1.5 eV": 0.87}, "shares_at_the_fermi_level_percent": {"Ru 4d": 64, "Sc 3d": 15, "Ir 5d": 11, "the rest": 9}, "states_at_the_fermi_level_per_eV_per_atom_of_its_element": {"Sc 3d": 0.38, "Ru 4d": 1.05, "Ir 5d": 0.56}}, "ground_state": {"method": "r²SCAN", "program": "our DFT code", "energy_above_hull_meV_per_atom": 51, "magnetic_order": "none"}, "notes_on_the_results": {"notes": ["Within 1.5 eV of the Fermi level the density of states, per eV and atom and averaged over about 0.1 eV, is highest (1.34) at +1.00 eV. Within 1.5 eV of the Fermi level it is lowest (0.43) at +0.70 eV."]}, "run_times": {"this_property": ["Our DFT code, r²SCAN single point with density of states (12 atoms, 256 k-points, 1,800-point k-mesh for the density of states): 42 s on 16 vCPUs (Intel Xeon)."]}}